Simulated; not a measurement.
{"formula": "BaHfH6", "space_group": "P2/c", "property": "band gap", "method": {"name": "HSE06, without phonons or spin–orbit coupling, but for the values that name the coupling", "program": "dft", "known_error": "In our tests on 150 semiconductors to which it gave 1 to 4 eV, HSE06 missed the measured gap by 0.3 eV on average, and was up to about 1 eV too narrow in ionic ones."}, "notes": ["HSE06's band edges were sought on its k-mesh, at points where the ground state's bands lie at or near their edges, and where its own levels pointed to a narrower gap. So a place that symmetry doesn't fix is usually taken from those bands, and is only rough.", "The change that spin–orbit coupling makes to the gap is from HSE06 made self-consistent with it.", "Coordinates of k are in the reciprocal axes of the conventional cell."], "values": {"band_gap_eV": 3.61, "gap_type": "indirect", "valence_top_at": "near k = (0.63, 0.49, −0.35)", "conduction_bottom_at": "near k = (0.33, 0, −0.38)", "least_direct_gap_eV": 3.78, "least_direct_gap_at": "near k = (0.3, 0.5, −0.59)", "band_gap_with_spin_orbit_eV": 3.6, "least_direct_gap_with_spin_orbit_eV": 3.77}, "structure": {"cell": {"a": 6.761, "b": 4.352, "c": 6.878, "beta": 116.86}, "sites": [["Ba", "2e", 0, 0.1351, 0.25], ["Hf", "2f", 0.5, 0.51, 0.25], ["H", "4g", 0.1905, 0.3541, 0.6613], ["H", "4g", 0.3154, 0.1595, 0.1143], ["H", "4g", 0.3935, 0.3232, 0.4491]], "relaxed_in": "r²SCAN", "starting_structure": "a guess, made by putting other elements into another crystal's structure, and relaxing or resizing it with learned potentials"}, "ground_state": {"method": "r²SCAN", "program": "dft", "energy_above_hull_meV_per_atom": 0, "band_gap_eV": 3.02, "band_gap_with_spin_orbit_eV": 3.01, "magnetic_order": "none"}, "run_times": {"this_property": ["HSE06 single point with band energies, 2 runs (16 atoms): 9 s (24 k-points, bands at 3 k-points) and 14 s (45 k-points, bands at 11 k-points) on 16 vCPUs (Intel Xeon).", "HSE06+SOC single point with band energies (16 atoms, 24 k-points, bands at 3 k-points): 75 s on 16 vCPUs (Intel Xeon).", "Together these used 26 vCPU-minutes."]}}